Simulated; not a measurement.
{"formula": "GaAlBr4", "space_group": "Pnna", "property": "orbital make-up of the electronic states", "method": {"name": "r²SCAN+rVV10, with Löwdin's projections of the states", "program": "our DFT code", "known_error": "In our tests on 61 crystals, our DFT code and VASP agreed within 0.05 eV on a centre and 1 point on a share nine times in ten, but another choice of orbitals often changes a share by 10 to 60% of itself, and typically moves a centre by 0.1 eV, or by 0.3 for an early metal's d and 0.7 for a metal's p."}, "notes": ["Our DFT code projects the states on free atoms' orbitals, made orthogonal by Löwdin's method, and our own script averages over energy, so counts and shares are approximate.", "A shell's centre is the mean energy of the middle 80% of its filled states, over all its element's atoms, and its marks are the means around their 10% and 90% points. Its count includes its share of the bonds, so a formally empty shell has one too.", "Energies are from the valence-band top, and states are counted down to −17 eV. A shell may have gaps between its marks, so its centre is a mean and needn't be a level. Weight in a distant band can pull a mark far out, and the centre too.", "The shares of the highest filled and the lowest empty state are means over any states that are degenerate with them. Those within 0.3 eV can differ, since a flatter band nearby can outweigh that state.", "The rest of the states lies in shells that aren't named, such as most elements' outer s, or in no orbital, as between the atoms.", "These states are calculated without spin–orbit coupling, which would split Br 4p.", "The remaining notes are on the crystal's structure and ground state.", "The gap of a halide in r²SCAN+rVV10 is typically 25 to 35% too narrow, by our tests."], "structure": {"cell": {"a": 7.502, "b": 9.853, "c": 9.952}, "sites": [["Ga", "4d", 0.1395, 0.25, 0.25], ["Al", "4c", 0.25, 0, 0.6813], ["Br", "8e", 0.0034, 0.0443, 0.8138], ["Br", "8e", 0.1674, 0.6838, 0.9496]], "relaxed_in": "r²SCAN+rVV10", "starting_structure": "a guess, made by putting other elements into another crystal's structure, and relaxing or resizing it with learned potentials"}, "values": {"filled_shells": {"Ga 4s": {"electrons_per_atom": 2.0, "centre_eV": -2.5, "lower_mark_eV": -4.5, "upper_mark_eV": -0.1}, "Ga 4p": {"electrons_per_atom": 0.8, "centre_eV": null, "lower_mark_eV": null, "upper_mark_eV": -1.1}, "Al 3p": {"electrons_per_atom": 1.6, "centre_eV": null, "lower_mark_eV": null, "upper_mark_eV": -2.3}, "Br 4p": {"electrons_per_atom": 5.3, "centre_eV": -1.88, "lower_mark_eV": -4.0, "upper_mark_eV": -0.6}}, "shares_within_0.3_eV_of_the_valence_band_top_percent": {"Br 4p": 61, "Ga 4s": 36, "Ga 4p": 1, "Al 3p": 1, "the rest": 1}, "shares_within_0.3_eV_of_the_conduction_band_bottom_percent": {"Ga 4p": 71, "Br 4p": 7, "Al 3p": 4, "the rest": 17}, "shares_of_the_highest_filled_state_percent": {"Br 4p": 50, "Ga 4s": 44, "Ga 4p": 2, "Al 3p": 2, "the rest": 2}, "shares_of_the_lowest_empty_state_percent": {"Ga 4p": 78, "Br 4p": 4, "Al 3p": 3, "the rest": 15}}, "ground_state": {"method": "r²SCAN+rVV10", "program": "our DFT code", "energy_above_hull_meV_per_atom": 5, "magnetic_order": "none"}, "notes_on_the_results": {"notes": ["Part of Ga 4p lies far down, among the s bands, which pull its lower mark down to −14.3 eV, and can pull its centre too, which comes out at −3.74 eV, so neither is given as a value.", "Part of Al 3p lies far down, among the s bands, which pull its lower mark down to −14.2 eV, and can pull its centre too, which comes out at −6.83 eV, so neither is given as a value.", "The remaining notes are on the crystal's structure and ground state.", "The crystal's relaxation began in space group P2_1/c with 24 atoms in the primitive cell, and ended within 0.03 Å of the higher symmetry of space group Pnna.", "The crystal's strongest bonds, judged by their lengths, formed chains before its relaxation, and now form a three-dimensional network."]}, "run_times": {"this_property": ["Our DFT code, r²SCAN+rVV10 single point with density of states (24 atoms, 36 k-points, 288-point k-mesh for the density of states): 59 s on 16 vCPUs (AMD EPYC)."]}}